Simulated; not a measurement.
{"reaction": "TaCl5 + AlH(CH3)2 → TaHCl4 + Al(CH3)2Cl", "what": "Exchange of ligands in the gas: Cl on Ta changes places with H on the Al of AlH(CH3)2.", "about": "One reaction of two uncharged molecules in the gas. The first is a precursor for atomic layer or chemical vapour deposition, a fragment of one or the product of its earlier exchanges, and the other a co-reactant, etchant, by-product or radical that it may meet. Such reactions run where doses overlap, and are only analogues of those on a surface. The reaction was listed by rule, so the same pair may react faster in another way, and its molecules may never have been made. Each is taken as a monomer, though some, such as BH3 and many of Al's, dimerise. Formulas show which atoms are joined, and no multiple bonds.", "method": {"program": "PySCF 2.15.1, in Gaussian basis sets with density fitting. Elements beyond Kr have scalar-relativistic core potentials, and lighter ones no relativity.", "search": "The learned potential OrbMol-v2 searched each molecule's shapes, conformers and spins. It sought the path from random guesses with the bonds half made, and by drawing the free molecules together, and followed each saddle down on both sides. Isomers of one complex are taken to interconvert freely.", "structures": "The lowest few forms of each molecule and the lowest path's saddles were relaxed in ωB97X-D3(BJ), in def2-TZVP with def2-SVP on C and H. So were that path's intermediates, and the reactants' complex and the deepest one where the potential binds them by over 34 kJ/mol, in one whole spin. That functional also gave the harmonic vibrations (by finite differences), the dipoles, the Mayer bond orders and the Hirshfeld charges, whose free atoms are spherical, spin-restricted Hartree–Fock ones.", "energies": "Single points on those structures in def2-TZVPD, with no counterpoise correction. ωB97M-V is the main method, and each molecule has the spin that is lowest in it. Open shells are unrestricted, and so is a singlet saddle, pair's complex or molecule with a partly filled d shell, where ωB97X-D3(BJ) finds that lower. Those states were tested for stability only in that functional, from which the others start. The d⁰ molecules of Cr, Ru and Os were tested too, unless a doubt says otherwise, but are taken as open shells only where all four functionals prefer that by 8 kJ/mol or more, since exact exchange favours it. Other singlet molecules are restricted and untested. r²SCAN has no exact exchange, and usually puts barriers too low. Spin–orbit coupling is left out, but for the levels of free O, OH and halogen atoms, which are from separate first-order PBE0 runs in our DFT code.", "CCSD(T)": "On restricted Hartree–Fock orbitals with a frozen core, in def2-TZVPP, plus MP2's change on going to def2-QZVPP. It isn't extrapolated to a complete basis. Transition metals' outer s and p shells, and the d shells of Ga to Br and In to I, are correlated in these valence bases with no counterpoise correction, which overbinds their saddles and complexes (by up to 26 kJ/mol, or 39%, in a few tests in MP2).", "thermal_terms": "Ideal gases at 1 bar, of rigid rotors with unscaled harmonic vibrations, each in one conformer. The entropy of modes under about 100 cm⁻¹ is damped by Grimme's formula. All the methods share these terms.", "rates": "Transition-state theory from the free reactants over each saddle, with Eckart's tunnelling. That is in series with their meeting, as hard spheres 5 Å across, and with the products' parting, by detailed balance with such a meeting (or for a single product, with its falling apart at kT/h). They're forward rates, in the limit of high pressure, with any complex in a steady state. An error of 10 kJ/mol changes one eightfold at 300 °C. The shared entropies' error can be tenfold too, and isn't in the spread."}, "known_errors": ["Against measurements on small molecules, ωB97M-V missed three of our five marks. Its reaction enthalpies are off by 7 kJ/mol on average (8%) in 27 cases with no transition metal, which passed, and by 20 (24%) in 14 with one, which missed. Its 16 rates of abstraction are off threefold on average, which passed. Its 12 other rates are off twentyfold, and their changes between like cases by 106%, which missed. The worst are its only two of transition metals: Ti(NMe2)4 with NH3 is ten million times too slow, for no known reason, and Fe(CO)4 with H2, which changes spin, 20,000 times too fast. Its 20 activation energies are off by 7 kJ/mol (42%), which missed. In that order CCSD(T), which lacks that Ti case, is off by 6%, 16%, elevenfold, eightfold and 21%. Four more cases have no calculated rate. Nearly all the rates are of silanes and germanes, and none is of Mo, W, Ru, Rh or Ir, nor of an exchange between centres, a silylation, an addition to an oxo or a transfer of O.", "In 47 random cases with a rate, most of them small, a separate search from other random starts gave one over ten times higher in 1 (2%), by 300,000 times, and over ten times lower in 2.", "DFT refines only the potential's lowest saddle for a stage, unless that fails. "], "molecules": {"TaCl5": {"spin": "singlet", "reacting_bonds": ["Ta–Cl 2.27 Å, order 1.22"], "charges_e": ["Ta +0.61"], "dipole_D": 0.0, "symmetry_number": 6}, "AlH(CH3)2": {"spin": "singlet", "reacting_bonds": ["Al–H 1.59 Å, order 0.94"], "charges_e": ["Al +0.55"], "dipole_D": 0.75, "symmetry_number": 2}, "TaHCl4": {"spin": "singlet", "reacting_bonds": ["Ta–H 1.73 Å, order 0.96"], "charges_e": ["Ta +0.58"], "dipole_D": 0.38, "symmetry_number": 2}, "Al(CH3)2Cl": {"spin": "singlet", "reacting_bonds": ["Al–Cl 2.11 Å, order 1.14"], "charges_e": ["Al +0.58"], "dipole_D": 2.18, "symmetry_number": 2}}, "reaction_enthalpy_at_298_K_kJ_mol": {"ωB97M-V": -56.1, "PW6B95-D3(BJ)": -48.8, "PBE0-D3(BJ)": -51.2, "r²SCAN-D4": -48.0, "CCSD(T)": -52.7, "range": "8.1 kJ/mol, 16% of their mean size", "signs": "agree"}, "of_which_zero_point_kJ_mol": 4.8, "reaction_entropy_at_298_K_J_mol_K": 14.7, "ωB97M-V_reaction_free_energy_at_1_bar_kJ_mol": {"100 °C": -61.7, "200 °C": -63.3, "300 °C": -64.8, "400 °C": -66.4}, "paths": [{"whole_spin": "singlet", "tries": 64, "path": "The lowest found. A lower one may exist.", "stages": [{"no_barrier": "On the potential the free reactants can fall together into an intermediate with both the old and the new bonds with no barrier. ωB97X-D3(BJ) single points at 23 places on that approach, from +2 to -170 kJ/mol over those molecules in their lowest spins, show none over 4 kJ/mol, though one between two of them wouldn't show, and that functional and basis tend to bind more than ωB97M-V does."}, {"no_barrier": "On the potential the free products can fall together into an intermediate with both the old and the new bonds with no barrier. ωB97X-D3(BJ) single points at 18 places on that approach, from +2 to -123 kJ/mol over those molecules in their lowest spins, show none over 4 kJ/mol, though one between two of them wouldn't show, and that functional and basis tend to bind more than ωB97M-V does."}], "lowest_complexes_found": [{"what": "an intermediate with both the old and the new bonds", "enthalpy_over_the_free_reactants_at_298_K_kJ_mol": {"ωB97M-V": -136.6, "PW6B95-D3(BJ)": -141.1, "PBE0-D3(BJ)": -139.2, "r²SCAN-D4": -134.5, "range": "6.6 kJ/mol, 5% of their mean size", "signs": "agree"}, "entropy_at_298_K_J_mol_K": -169.4, "parting": ["Ta–Cl 2.54 Å, order 0.57", "Al–H 1.73 Å, order 0.34"], "forming": ["Ta–H 1.88 Å, order 0.56", "Al–Cl 2.28 Å, order 0.63"], "other_bonds_between_the_two": ["Ta–Al 3.11 Å, order 0.16"], "charge_on_the_first_reactants_atoms_e": 0.03}, {"what": "the reactants' complex", "enthalpy_over_the_free_reactants_at_298_K_kJ_mol": {"ωB97M-V": -76.8, "PW6B95-D3(BJ)": -81.3, "PBE0-D3(BJ)": -78.3, "r²SCAN-D4": -73.3, "range": "8.0 kJ/mol, 10% of their mean size", "signs": "agree"}, "entropy_at_298_K_J_mol_K": -185.2, "parting": ["Ta–Cl 2.54 Å, order 0.57", "Al–H 1.58 Å, order 0.97"], "forming": ["Ta–H 4.03 Å, order 0.00", "Al–Cl 2.25 Å, order 0.65"], "other_bonds_between_the_two": ["Ta–C 2.36 Å, order 0.66"], "charge_on_the_first_reactants_atoms_e": 0.02}]}], "rates": {"no_saddle": "The methods enter only by the reaction's free energy, so their agreement says nothing of the rate's error.", "°C": [100, 200, 300, 400], "log10_rate_constant_cm3_per_molecule_and_s": {"hard spheres": [-9.5, -9.5, -9.4, -9.4]}, "ωB97M-V_log10_chance_per_collision": [0.0, 0.0, 0.0, 0.0], "ωB97M-V_limited_at_300_°C_by": "the reactants' meeting, so this is only a ceiling, and the need to line up can make the real rate far lower"}, "run_times": ["search over shapes, conformers and spins, with the learned potential OrbMol-v2, 4 runs (6 to 10 atoms): 15 to 28 s each on 4 vCPUs (AMD EPYC).", "ωB97X-D3(BJ) relaxations and vibrations, and single points in four functionals, in PySCF, 2 runs (6 atoms): 256 to 623 s each on 8 vCPUs (AMD EPYC, Intel Xeon).", "ωB97X-D3(BJ) relaxations and vibrations, and single points in four functionals, in PySCF, 2 runs (10 atoms): 106 to 141 s each on 4 vCPUs (AMD EPYC).", "search for a reaction's path, with the learned potential OrbMol-v2 (16 atoms): 355 s on 16 vCPUs (AMD EPYC).", "ωB97X-D3(BJ) single points along a path, in PySCF, 2 runs (16 atoms): 357 to 456 s each on 16 vCPUs (AMD EPYC, Intel Xeon).", "ωB97X-D3(BJ) relaxation of a complex, its vibrations, and single points in four functionals, in PySCF, 2 runs (16 atoms): 1,427 to 1,904 s each on 16 vCPUs (AMD EPYC, Intel Xeon).", "CCSD(T) in a triple-zeta basis, and MP2 in that and a quadruple-zeta one, in PySCF (6 atoms): 460 s on 16 vCPUs (AMD EPYC).", "CCSD(T) in a triple-zeta basis, and MP2 in that and a quadruple-zeta one, in PySCF (10 atoms): 158 s on 4 vCPUs (AMD EPYC).", "CCSD(T) in a triple-zeta basis, and MP2 in that and a quadruple-zeta one, in PySCF, 2 runs (6 to 10 atoms): 167 to 535 s each on 8 vCPUs (AMD EPYC)."]}